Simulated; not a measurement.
{"series": "The cleavage of diamond-cubic Ge", "what_changes": "the plane", "about": "These values are gathered from the members' own records, and the series may have further members that aren't given here. A pair of members is compared in the methods that have both. The methods disagree on it if two put it in opposite orders, each by more than any stated margin, and it's otherwise too close to tell if one is within that margin. Signs are counted likewise. A percentage is null where the mean size is within the margin. Agreement between methods doesn't show that they're right.", "quantities": [{"quantity": "the lowest relaxed work of separation, in J/m²", "methods_and_checks": ["The work of separation is the energy to part the crystal at a cut, per unit area, and so is the sum of the two new faces' energies. The rigid one moves the two sides apart with no atom relaxed, and the traction is its slope with the opening. r²SCAN relaxed a member in VASP 6.6.1 (a patched build), and any other functional is a single point on its structures, strained to its own lattice but for HSE06 and r²SCAN+rVV10. On the cases calculated so far, the main method missed its check against published measurements, most of them taken from abstracts or at second hand: Griffith's toughness was off by 31% (0.18 MPa√m) at the median of 37 measured planes of brittle crystals, and too low in 25, and the order was right in 92% of the pairs whose measurements differ by over 30%. The plane of lowest toughness was one that is seen to cleave most readily in 36 of 47 crystals."], "members": [{"member": "(1 1 1)", "r2SCAN": 2.26, "PBEsol": 2.06, "r2SCAN+rVV10": 2.53, "HSE06": 2.25}, {"member": "(1 0 0)", "note": "From either of two starts, a single point for PBEsol's value kept under half the moments of the state that it repeats, so it may be another magnetic state's.", "r2SCAN": 2.12, "PBEsol": 1.917, "r2SCAN+rVV10": 2.39, "HSE06": 2.05}, {"member": "(1 1 0)", "note": "From either of two starts, a single point for PBEsol's value kept under half the moments of the state that it repeats, so it may be another magnetic state's. Even in the plane's own cell, the clean faces are a reconstruction that the search found, and which may need heat to form. Relaxed as they were cut, their work without spin is 0.65 J/m², or 27%, higher.", "r2SCAN": 2.42, "PBEsol": 2.23, "r2SCAN+rVV10": 2.69, "HSE06": 2.39}, {"member": "(3 1 1)", "note": "From either of two starts, a single point for PBEsol's value kept under half the moments of the state that it repeats, so it may be another magnetic state's. HSE06 wasn't run in the wider cell.", "r2SCAN": 2.23, "PBEsol": 2.02, "r2SCAN+rVV10": 2.51}, {"member": "(2 1 0)", "note": "From either of two starts, a single point for PBEsol's value kept under half the moments of the state that it repeats, so it may be another magnetic state's. HSE06 wasn't run in the wider cell.", "r2SCAN": 2.32, "PBEsol": 2.12, "r2SCAN+rVV10": 2.61}, {"member": "(2 1 1)", "note": "HSE06 wasn't run in the wider cell.", "r2SCAN": 2.36, "PBEsol": 2.14, "r2SCAN+rVV10": 2.63}], "agreement": {"margin": 0.03, "all methods": {"on_each_member's_sign": {"agree": 6, "disagree": 0}, "on_each_pair's_order": {"agree": 13, "disagree": 0, "too_close_to_tell": 2}}, "PBEsol against r2SCAN": {"on_each_member's_sign": {"agree": 6, "disagree": 0}, "on_each_pair's_order": {"agree": 13, "disagree": 0, "too_close_to_tell": 2}, "mean_difference": -0.204, "mean_absolute_difference_as_percent_of_the_mean_size": 8.9, "mean_absolute_difference_in_changes_between_members_as_percent_of_their_mean_size": 9.4}, "r2SCAN+rVV10 against r2SCAN": {"on_each_member's_sign": {"agree": 6, "disagree": 0}, "on_each_pair's_order": {"agree": 13, "disagree": 0, "too_close_to_tell": 2}, "mean_difference": 0.275, "mean_absolute_difference_as_percent_of_the_mean_size": 12.0, "mean_absolute_difference_in_changes_between_members_as_percent_of_their_mean_size": 6.7}, "HSE06 against r2SCAN": {"on_each_member's_sign": {"agree": 3, "disagree": 0}, "on_each_pair's_order": {"agree": 3, "disagree": 0}, "mean_difference": -0.0367, "mean_absolute_difference_as_percent_of_the_mean_size": 1.6, "mean_absolute_difference_in_changes_between_members_as_percent_of_their_mean_size": 20.0}}}, {"quantity": "the rigid work of separation, in J/m²", "methods_and_checks": ["The work of separation is the energy to part the crystal at a cut, per unit area, and so is the sum of the two new faces' energies. The rigid one moves the two sides apart with no atom relaxed, and the traction is its slope with the opening. r²SCAN relaxed a member in VASP 6.6.1 (a patched build), and any other functional is a single point on its structures, strained to its own lattice but for HSE06 and r²SCAN+rVV10. On the cases calculated so far, the main method missed its check against published measurements, most of them taken from abstracts or at second hand: Griffith's toughness was off by 31% (0.18 MPa√m) at the median of 37 measured planes of brittle crystals, and too low in 25, and the order was right in 92% of the pairs whose measurements differ by over 30%. The plane of lowest toughness was one that is seen to cleave most readily in 36 of 47 crystals."], "members": [{"member": "(1 1 1)", "r2SCAN": 2.47, "PBEsol": 2.46, "r2SCAN+rVV10": 2.74}, {"member": "(1 0 0)", "note": "From either of two starts, a single point for PBEsol's value kept under half the moments of the state that it repeats, so it may be another magnetic state's.", "r2SCAN": 3.44, "PBEsol": 3.25, "r2SCAN+rVV10": 3.72}, {"member": "(1 1 0)", "note": "From either of two starts, a single point for PBEsol's value kept under half the moments of the state that it repeats, so it may be another magnetic state's. Even in the plane's own cell, the clean faces are a reconstruction that the search found, and which may need heat to form. Relaxed as they were cut, their work without spin is 0.65 J/m², or 27%, higher.", "r2SCAN": 2.94, "PBEsol": 2.89, "r2SCAN+rVV10": 3.22}, {"member": "(3 1 1)", "note": "From either of two starts, a single point for PBEsol's value kept under half the moments of the state that it repeats, so it may be another magnetic state's. HSE06 wasn't run in the wider cell.", "r2SCAN": 3.32, "PBEsol": 3.15, "r2SCAN+rVV10": 3.61}, {"member": "(2 1 0)", "note": "From either of two starts, a single point for PBEsol's value kept under half the moments of the state that it repeats, so it may be another magnetic state's. HSE06 wasn't run in the wider cell.", "r2SCAN": 3.31, "PBEsol": 3.14, "r2SCAN+rVV10": 3.59}, {"member": "(2 1 1)", "note": "HSE06 wasn't run in the wider cell.", "r2SCAN": 3.12, "PBEsol": 3.01, "r2SCAN+rVV10": 3.41}, {"member": "(3 1 0)", "note": "From either of two starts, a single point for PBEsol's value kept under half the moments of the state that it repeats, so it may be another magnetic state's. r²SCAN gave no result in the wider cells, so a reconstruction may have been missed. Our computing time ended before its runs did. A form in a wider cell had already reached a work about 6% lower, on the coarser mesh. So the relaxed work isn't this plane's lowest, and no toughness is given.", "r2SCAN": 3.32, "PBEsol": 3.16, "r2SCAN+rVV10": 3.61}], "agreement": {"margin": 0.03, "all methods": {"on_each_member's_sign": {"agree": 7, "disagree": 0}, "on_each_pair's_order": {"agree": 18, "disagree": 0, "too_close_to_tell": 3}}, "PBEsol against r2SCAN": {"on_each_member's_sign": {"agree": 7, "disagree": 0}, "on_each_pair's_order": {"agree": 18, "disagree": 0, "too_close_to_tell": 3}, "mean_difference": -0.123, "mean_absolute_difference_as_percent_of_the_mean_size": 3.9, "mean_absolute_difference_in_changes_between_members_as_percent_of_their_mean_size": 21.7}, "r2SCAN+rVV10 against r2SCAN": {"on_each_member's_sign": {"agree": 7, "disagree": 0}, "on_each_pair's_order": {"agree": 18, "disagree": 0, "too_close_to_tell": 3}, "mean_difference": 0.283, "mean_absolute_difference_as_percent_of_the_mean_size": 9.0, "mean_absolute_difference_in_changes_between_members_as_percent_of_their_mean_size": 2.3}}}, {"quantity": "the peak of the rigid traction, in GPa", "methods_and_checks": ["The work of separation is the energy to part the crystal at a cut, per unit area, and so is the sum of the two new faces' energies. The rigid one moves the two sides apart with no atom relaxed, and the traction is its slope with the opening. r²SCAN relaxed a member in VASP 6.6.1 (a patched build), and any other functional is a single point on its structures, strained to its own lattice but for HSE06 and r²SCAN+rVV10. On the cases calculated so far, the main method missed its check against published measurements, most of them taken from abstracts or at second hand: Griffith's toughness was off by 31% (0.18 MPa√m) at the median of 37 measured planes of brittle crystals, and too low in 25, and the order was right in 92% of the pairs whose measurements differ by over 30%. The plane of lowest toughness was one that is seen to cleave most readily in 36 of 47 crystals."], "members": [{"member": "(1 1 1)", "r2SCAN": 16.9, "PBEsol": 16.4, "r2SCAN+rVV10": 17.8}, {"member": "(1 0 0)", "note": "From either of two starts, a single point for PBEsol's value kept under half the moments of the state that it repeats, so it may be another magnetic state's.", "r2SCAN": 24.3, "PBEsol": 21.2, "r2SCAN+rVV10": 25.0}, {"member": "(1 1 0)", "note": "From either of two starts, a single point for PBEsol's value kept under half the moments of the state that it repeats, so it may be another magnetic state's. Even in the plane's own cell, the clean faces are a reconstruction that the search found, and which may need heat to form. Relaxed as they were cut, their work without spin is 0.65 J/m², or 27%, higher.", "r2SCAN": 19.2, "PBEsol": 18.0, "r2SCAN+rVV10": 19.7}, {"member": "(3 1 1)", "note": "From either of two starts, a single point for PBEsol's value kept under half the moments of the state that it repeats, so it may be another magnetic state's. HSE06 wasn't run in the wider cell.", "r2SCAN": 21.4, "PBEsol": 19.8, "r2SCAN+rVV10": 22.1}, {"member": "(2 1 0)", "note": "From either of two starts, a single point for PBEsol's value kept under half the moments of the state that it repeats, so it may be another magnetic state's. HSE06 wasn't run in the wider cell.", "r2SCAN": 22.5, "PBEsol": 20.3, "r2SCAN+rVV10": 23.5}, {"member": "(2 1 1)", "note": "HSE06 wasn't run in the wider cell.", "r2SCAN": 18.8, "PBEsol": 17.5, "r2SCAN+rVV10": 19.3}, {"member": "(3 1 0)", "note": "From either of two starts, a single point for PBEsol's value kept under half the moments of the state that it repeats, so it may be another magnetic state's. r²SCAN gave no result in the wider cells, so a reconstruction may have been missed. Our computing time ended before its runs did. A form in a wider cell had already reached a work about 6% lower, on the coarser mesh. So the relaxed work isn't this plane's lowest, and no toughness is given.", "r2SCAN": 24.5, "PBEsol": 21.8, "r2SCAN+rVV10": 24.8}], "agreement": {"margin": 0.3, "all methods": {"on_each_member's_sign": {"agree": 7, "disagree": 0}, "on_each_pair's_order": {"agree": 20, "disagree": 0, "too_close_to_tell": 1}}, "PBEsol against r2SCAN": {"on_each_member's_sign": {"agree": 7, "disagree": 0}, "on_each_pair's_order": {"agree": 20, "disagree": 0, "too_close_to_tell": 1}, "mean_difference": -1.8, "mean_absolute_difference_as_percent_of_the_mean_size": 8.5, "mean_absolute_difference_in_changes_between_members_as_percent_of_their_mean_size": 31.5}, "r2SCAN+rVV10 against r2SCAN": {"on_each_member's_sign": {"agree": 7, "disagree": 0}, "on_each_pair's_order": {"agree": 20, "disagree": 0, "too_close_to_tell": 1}, "mean_difference": 0.657, "mean_absolute_difference_as_percent_of_the_mean_size": 3.1, "mean_absolute_difference_in_changes_between_members_as_percent_of_their_mean_size": 8.4}}}, {"quantity": "Griffith's toughness at its least, in MPa√m", "methods_and_checks": ["The work of separation is the energy to part the crystal at a cut, per unit area, and so is the sum of the two new faces' energies. The rigid one moves the two sides apart with no atom relaxed, and the traction is its slope with the opening. r²SCAN relaxed a member in VASP 6.6.1 (a patched build), and any other functional is a single point on its structures, strained to its own lattice but for HSE06 and r²SCAN+rVV10. On the cases calculated so far, the main method missed its check against published measurements, most of them taken from abstracts or at second hand: Griffith's toughness was off by 31% (0.18 MPa√m) at the median of 37 measured planes of brittle crystals, and too low in 25, and the order was right in 92% of the pairs whose measurements differ by over 30%. The plane of lowest toughness was one that is seen to cleave most readily in 36 of 47 crystals."], "members": [{"member": "(1 1 1)", "r2SCAN": 0.56}, {"member": "(1 0 0)", "note": "From either of two starts, a single point for PBEsol's value kept under half the moments of the state that it repeats, so it may be another magnetic state's.", "r2SCAN": 0.52}, {"member": "(1 1 0)", "note": "From either of two starts, a single point for PBEsol's value kept under half the moments of the state that it repeats, so it may be another magnetic state's. Even in the plane's own cell, the clean faces are a reconstruction that the search found, and which may need heat to form. Relaxed as they were cut, their work without spin is 0.65 J/m², or 27%, higher.", "r2SCAN": 0.55}, {"member": "(3 1 1)", "note": "From either of two starts, a single point for PBEsol's value kept under half the moments of the state that it repeats, so it may be another magnetic state's. HSE06 wasn't run in the wider cell.", "r2SCAN": 0.54}, {"member": "(2 1 0)", "note": "From either of two starts, a single point for PBEsol's value kept under half the moments of the state that it repeats, so it may be another magnetic state's. HSE06 wasn't run in the wider cell.", "r2SCAN": 0.54}, {"member": "(2 1 1)", "note": "HSE06 wasn't run in the wider cell.", "r2SCAN": 0.56}]}]}